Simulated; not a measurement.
{"subject": "a clean grain boundary", "material": "NiAl (CsCl type)", "boundary": "Σ17 (223)[1-10] symmetric tilt boundary", "method": "Plane-wave PAW DFT in our DFT code, at 0 K, without vibrations or spin–orbit coupling. The cell is a periodic bicrystal of 68 atoms, with two equivalent boundaries about 12 Å apart. r²SCAN relaxed its atoms (to 0.01 eV/Å, from a shaken start in place of the program's test for saddles) and its third vector, with the other two held at r²SCAN's bulk lattice. The boundary's energy is the bicrystal's excess over the perfect crystal, on the same k-points in the plane. The work of separation is the energy to part one boundary into two faces in the same repeat, so it has no plastic work and no larger reconstruction. The faces are as the cut leaves them, and may keep part of the boundary. r²SCAN relaxed the faces on a coarser mesh, and their energy is on the bicrystal's. The values in PBEsol and RPBE are single points on r²SCAN's structures, scaled evenly to each method's own bulk volume. The bicrystal's mesh has 102 k-points, a Gaussian smearing of 0.15 eV is extrapolated to none, and the smooth cutoff's middle is 480 eV in r²SCAN, 450 eV in PBEsol and 450 eV in RPBE. The search for lower electronic states was on for these energies.", "search": "Potentials only proposed the structures. 1,258 trials, many with annealing, varied the grains' slide and the boundary's number of atoms, in repeats of up to 2 coincidence cells, at the crystal's own composition. Most ran on the learned potential NEP89, and the learned potential PET-MAD ranked the best. The first two searches, which were independent, did not end on the same energy. r²SCAN relaxed 4 candidates, and this is the lowest that ended soundly, or the simplest within 0.003 J/m² plus 0.7% of it. The cut is the weakest that the potential found among 60 flat and wavy ones, with the two weakest compared in r²SCAN.", "lab_check": "Our energies of conducting compounds' boundaries have no lab check, as we found no usable measurement.", "our_tests": "These are of samples from all our crystals. Of 62 boundaries searched again, about three times as long and from other seeds, 4 fell by 3 to 5% in energy and no other by over 1%. In 30, grains 1.7 times as thick changed the energy by 1.3% on average (at most 6.5%), and the excess volume by 0.03 Å (10% of its mean). Relaxing 13 again, with no symmetry and the program's own tolerances and test for saddles, left 12 within 0.5%, while one grain of the other transformed. On six, VASP's r²SCAN was within 3% of our DFT code's in the work of separation, and in the energy within 4%, or 0.003 J/m² for a twin of 0.02.", "doubts": ["Its work of separation is an upper bound, as a larger repeat or a further search may find a weaker cut.", "Some of these results are doubtful; see the notes after them."], "geometry": {"relation": "The upper grain is the lower one turned by 180° about the boundary's normal.", "disorientation_deg": 61.9, "lower_grain's_directions": {"x": "[1-10]", "y": "[33-4]"}, "r²SCAN_lattice_constants_A": [2.864, 2.864, 2.864], "in_series": ["symmetric tilt about [1-10], at 86.6° (the tilt angle, which is 0° on (001))"]}, "boundary_energy_J_m2": {"r²SCAN": 1.091, "PBEsol": 1.007, "RPBE": 0.9}, "r²SCAN_form": {"about": "A bond joins unlike atoms within 3.1 Å, so any between like atoms go uncounted. An atom is disturbed if its nearest shells, of twelve or more atoms, lie, as a root mean square, over a tenth of the shortest bond from their places in either grain. A hole's radius is the distance from its middle to the nearest nucleus. Counts are for one boundary.", "excess_volume_A3_per_A2": 0.31, "repeat_in_coincidence_cells": 1, "repeat's_area_A2": 33.8, "the_boundary's_plane_is": "no mirror or glide plane", "disturbed_atoms_per_nm2": 50.3, "net_bonds_missing_per_nm2": 17.7, "bonds_cut_in_separation_per_nm2": 35.5, "shortest_distances_A": {"bicrystal": {"Al–Al": 2.65, "Al–Ni": 2.27, "Ni–Ni": 2.37}, "bulk": {"Al–Al": 2.86, "Al–Ni": 2.48, "Ni–Ni": 2.86}}, "roomiest_hole's_radius_A": {"bicrystal": 2.04, "bulk": 1.6}}, "r²SCAN_sites": {"about": "The 12 most disturbed of the boundary's unlike sites, and then the bulk's.", "columns": ["element", "height_over_the_boundary_A", "in_each_repeat", "bonds", "shortest_bond_A", "mean_bond_A", "voronoi_volume_A3"], "rows": [["Ni", -0.22, 1, 6, 2.27, 2.46, 11.4], ["Al", 1.01, 1, 8, 2.33, 2.51, 12.4], ["Ni", 0.87, 1, 10, 2.41, 2.65, 13.1], ["Al", 0.54, 1, 6, 2.33, 2.44, 13.0], ["Ni", -2.51, 1, 7, 2.34, 2.46, 11.3], ["Al", -1.69, 1, 7, 2.39, 2.55, 13.9], ["Al", -1.25, 1, 9, 2.38, 2.53, 12.5], ["Ni", -0.21, 1, 6, 2.42, 2.52, 11.9], ["Ni", 1.12, 1, 6, 2.33, 2.38, 11.1], ["Al", -0.43, 1, 6, 2.42, 2.52, 13.0], ["Ni", 2.31, 1, 7, 2.42, 2.5, 12.0], ["Al", 2.39, 1, 7, 2.48, 2.55, 13.1], ["Ni", "bulk", null, 8, 2.48, 2.48, 11.7], ["Al", "bulk", null, 8, 2.48, 2.48, 11.7]]}, "r²SCAN_other_forms": [{"repeat_in_coincidence_cells": 1, "boundary_energy_J_m2": 1.109, "excess_volume_A3_per_A2": 0.32}, {"repeat_in_coincidence_cells": 2, "boundary_energy_J_m2": 1.29, "excess_volume_A3_per_A2": 0.34}], "r²SCAN_structure": {"about": "The relaxed bicrystal, in Cartesian Å. One boundary lies at z = 12.12, and the other at about 0.", "cell": [[4.05, 0.0, 0.0], [-2.025, 8.349, 0.0], [0.0, 0.0, 24.237]], "atoms": ["Al 2.02 3.75 0.54", "Ni 0.00 2.40 0.87", "Al 2.02 8.34 1.01", "Ni 2.02 6.01 1.12", "Al 0.00 5.05 2.04", "Ni 0.00 7.49 2.31", "Al 2.02 1.68 2.39", "Ni 2.02 4.15 3.07", "Ni 0.00 0.69 3.42", "Al 2.02 6.59 3.42", "Al 0.00 3.07 3.90", "Ni 0.00 5.54 4.42", "Al 0.00 8.02 4.67", "Ni 2.02 2.12 4.86", "Al 2.02 4.56 5.45", "Ni 2.02 6.98 5.82", "Al 0.00 1.10 5.97", "Ni 0.00 3.57 6.37", "Al 0.00 6.02 6.83", "Ni 2.02 0.11 7.12", "Al 2.02 2.55 7.31", "Ni 2.02 5.03 7.91", "Al 2.02 7.48 8.21", "Ni 0.00 1.60 8.43", "Al 0.00 4.06 8.85", "Ni 0.00 6.50 9.26", "Al 2.02 0.58 9.54", "Ni 2.02 2.97 9.61", "Al 2.02 5.43 10.42", "Ni 2.02 7.95 10.64", "Al 0.00 2.18 10.87", "Al 0.00 7.06 11.69", "Ni 2.02 3.55 11.90", "Ni 2.02 1.13 11.90", "Al 0.00 4.60 12.66", "Ni 2.02 5.95 12.99", "Al 0.00 0.01 13.13", "Ni 0.00 2.34 13.24", "Al 2.02 3.30 14.16", "Ni 2.02 0.85 14.43", "Al 0.00 6.67 14.51", "Ni 0.00 4.20 15.19", "Ni 2.02 7.66 15.54", "Al 0.00 1.76 15.54", "Al 2.02 5.28 16.02", "Ni 2.02 2.81 16.54", "Al 2.02 0.32 16.79", "Ni 0.00 6.23 16.98", "Al 0.00 3.79 17.56", "Ni 0.00 1.37 17.94", "Al 2.02 7.25 18.09", "Ni 2.02 4.78 18.49", "Al 2.02 2.33 18.95", "Ni 0.00 8.24 19.24", "Al 0.00 5.80 19.43", "Ni 0.00 3.32 20.03", "Al 0.00 0.87 20.33", "Ni 2.02 6.75 20.55", "Al 2.02 4.29 20.97", "Ni 2.02 1.85 21.38", "Al 0.00 7.76 21.65", "Ni 0.00 5.38 21.73", "Al 0.00 2.92 22.54", "Ni 0.00 0.39 22.76", "Al 2.02 6.17 22.99", "Al 2.02 1.29 23.81", "Ni 0.00 4.80 24.02", "Ni 0.00 7.22 24.02"]}, "notes_on_the_results": {"doubts": ["The grains are distorted even in their middles (an atom's neighbours lie up to 0.15 Å from their places), so the two boundaries interact. ", "Its other forms may differ from it only in their grains' thickness."]}, "run_times": ["search for the boundary's low forms, on the learned potential NEP89 (in LAMMPS) and the learned potential PET-MAD, 4 runs: 290 to 1,058 s each on 16 vCPUs (AMD EPYC).", "r²SCAN relaxation of the bulk, in our DFT code (2 atoms): 13 s on 16 vCPUs (AMD EPYC).", "r²SCAN relaxation of one form of the boundary, with single points of it and of the perfect crystal, in our DFT code, 3 runs (68 to 72 atoms): 126 to 245 s each on 16 vCPUs (AMD EPYC).", "r²SCAN relaxation of one form of the boundary, with single points of it and of the perfect crystal, in our DFT code (148 atoms): 299 s on 32 vCPUs (AMD EPYC).", "r²SCAN single points of the bicrystal and the perfect crystal, in our DFT code, 2 runs (68 atoms): 573 to 650 s each on 16 vCPUs (AMD EPYC).", "search for the weakest cut, on the learned potential PET-MAD (68 atoms): 41 s on 16 vCPUs (AMD EPYC).", "r²SCAN relaxation and single point of the cleaved cell, in our DFT code, 2 runs (68 atoms): 801 to 804 s each on 16 vCPUs (AMD EPYC).", "PBEsol relaxation of the bulk, in our DFT code (2 atoms): 12 s on 16 vCPUs (AMD EPYC).", "PBEsol single points of the bicrystal and the perfect crystal, in our DFT code (68 atoms): 214 s on 16 vCPUs (AMD EPYC).", "PBEsol single point of the cleaved cell, in our DFT code (68 atoms): 345 s on 16 vCPUs (AMD EPYC).", "RPBE relaxation of the bulk, in our DFT code (2 atoms): 17 s on 16 vCPUs (AMD EPYC).", "RPBE single points of the bicrystal and the perfect crystal, in our DFT code (68 atoms): 235 s on 16 vCPUs (AMD EPYC).", "RPBE single point of the cleaved cell, in our DFT code (68 atoms): 305 s on 16 vCPUs (AMD EPYC).", "r²SCAN single points of the bicrystal and the perfect crystal, in our DFT code (148 atoms): 787 s on 32 vCPUs (AMD EPYC)."]}